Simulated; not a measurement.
{"formula": "Al4Sb2O9", "space_group": "Pbam", "property": "Bader charges", "method": {"name": "r²SCAN, with Bader's analysis of the density", "program": "our DFT code", "known_error": "In our tests on over 100 crystals, our DFT code's and VASP's mean charges of an element differed by 0.01 e in the median, and by about 0.3 e at most, in perchlorates, where our DFT code's match a calculation with all the electrons."}, "notes": ["Sites are numbered by element in the order of the structure's list, and are given only where an element's atoms differ by 0.05 e or more.", "A Bader charge is not an oxidation state: in a salt it's usually smaller, and in an alloy it also counts how the atoms share the space.", "Our own script averages the atoms' charges, and gives any maximum of the density on a bond between two like atoms of a non-metal or metalloid to those atoms.", "The values leave out spin–orbit coupling.", "The remaining notes are on the crystal's structure and ground state.", "The gap in r²SCAN is typically 20 to 30% too narrow, by our tests."], "structure": {"cell": {"a": 7.791, "b": 7.944, "c": 5.679}, "sites": [["Al", "4e", 0, 0, 0.2389], ["Al", "4g", 0.151, 0.3401, 0], ["Sb", "4h", 0.1837, 0.6685, 0.5], ["O", "2c", 0, 0.5, 0], ["O", "4g", 0.1332, 0.9079, 0], ["O", "4h", 0.1392, 0.924, 0.5], ["O", "8i", 0.1359, 0.2031, 0.2516]], "relaxed_in": "r²SCAN", "starting_structure": "a guess, made by putting other elements into another crystal's structure, and relaxing or resizing it with learned potentials"}, "values": {"mean_charges_e": {"Al": 2.58, "Sb": 1.99, "O": -1.59}, "charges_of_unlike_sites_e": {"O1": -1.68, "O2": -1.71, "O3": -1.52, "O4": -1.54}, "mean_basin_volumes_Å3": {"Al": 3.4, "Sb": 18.4, "O": 13.9}}, "ground_state": {"method": "r²SCAN", "program": "our DFT code", "energy_above_hull_meV_per_atom": 0, "magnetic_order": "none"}, "run_times": {"this_property": ["Our DFT code, r²SCAN single point with Bader charges (30 atoms, 120 k-points): 19 s on 16 vCPUs (AMD EPYC)."]}}